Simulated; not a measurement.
{"formula": "Ce2O(CN2)2", "space_group": "C2/c", "property": "refractive index and optical absorption", "method": {"name": "r²SCAN by independent particles, moved to HSE06's gap, without excitons, local fields, phonons or spin–orbit coupling", "program": "dft", "known_error": "We have no test on magnets, and in our tests on 54 other crystals with direct gaps over 1.2 eV, it missed the refractive index measured below the gap by 3% on average."}, "notes": ["Spin–orbit coupling, which is left out, splits a partly filled f shell, and may change the gap and this spectrum markedly.", "The onsets share the error of HSE06's gap. We have no test on such magnets, and in our tests on 44 magnetic insulators of 3d metals HSE06 missed the measured gap by 0.7 eV on average.", "The remaining notes are on the crystal's structure and ground state.", "r²SCAN leaves the 4f electron of trivalent Ce at the Fermi level, which can make an insulator a metal. A partly filled 4f shell has several states in r²SCAN, and a calculation can end in one that is up to 0.1 eV per atom above the lowest.", "r²SCAN can choose the wrong magnetic order, or give one to a crystal that really has none."], "caution": "Some of these results are doubtful; see the notes after them.", "values": {"refractive_index_at_long_wavelengths": 1.98, "electronic_permittivity": 3.93, "refractive_index_at_589_nm": 2.02, "refractive_index_at_589_nm_by_polarisation": {"at 30° from a": 1.87, "along b": 2.01, "at 45° from c": 2.17}, "birefringence_at_long_wavelengths": 0.283, "birefringence_at_589_nm": 0.296, "abbe_number": 38, "onset_of_direct_absorption_at_1_per_μm_eV": 3.68, "onset_above_band_gap_eV": 0.05, "onset_of_direct_absorption_at_10_per_μm_eV": 6.24, "direct_absorption_at_589_nm_per_μm": 0, "efficiency_of_an_ideal_solar_cell_0.5_μm_thick_by_direct_absorption_percent": 0.6}, "structure": {"cell": {"a": 13.441, "b": 6.169, "c": 6.06, "beta": 104.9}, "sites": [["Ce", "8f", 0.1004, 0.2144, 0.0747], ["C", "8f", 0.1529, 0.274, 0.6106], ["O", "4e", 0, 0.97, 0.25], ["N", "8f", 0.0925, 0.3835, 0.4662], ["N", "8f", 0.2086, 0.1572, 0.754]], "relaxed_in": "r²SCAN", "starting_structure": "a guess, made by putting other elements into another crystal's structure, and relaxing or resizing it with learned potentials"}, "ground_state": {"method": "r²SCAN", "program": "dft", "energy_above_hull_meV_per_atom": 7, "magnetic_order": "ferromagnetic", "kind_of_order_is_decided_in_this_method": false}, "notes_on_the_results": {"notes": ["Every transition is moved up by 2.83 eV, which makes the least direct gap 3.66 eV, as in HSE06. The band gap in HSE06 is 3.63 eV, and without phonons nothing is absorbed between the two.", "The transition across r²SCAN's least direct gap, at Γ, is forbidden or nearly so: its Kane energy 2|p|²/m is under 0.01 eV. No transition at that point up to 3.0 eV higher has a mean Kane energy of 1 eV.", "The polarisations' onsets lie close together: their spread, from where one reaches 1 per μm to where all do, is 0.04 eV.", "Up to 11 eV, the mean ε₂, smoothed by 0.1 eV, has peaks of 0.57 at 3.9 eV, 0.29 at 4.5 eV, 3.6 at 7.7 eV and 4.9 at 9.0 eV.", "The shift exceeds the gap that it corrects, so the strength of the absorption near the edge is uncertain. Where that absorption is strong, the index is uncertain too, even at long wavelengths. In a magnet one shift for all transitions is crude, and those within an ion's own shell, which colour many such crystals, are missing. Local fields, which are strong in a molecule or a molecular ion, would lower the index most along its bonds, and can halve the birefringence, though they hardly changed a carbonate's. r²SCAN misplaces the f levels of Ce, so the transitions from or to them are unreliable.", "The remaining notes are on the crystal's structure and ground state.", "The magnetic order is undecided, since the lowest states are too close to rank with confidence.", "The gap depends on the order: in r²SCAN and on the same k-points, another state, with a net moment of 1.0 μB per formula unit, has a gap that is 0.06 eV wider.", "Beside the open 4f shell of trivalent Ce, the gap in r²SCAN usually opens at the 4f levels, and one of this size was typically a third of HSE06's in our tests."]}, "run_times": {"this_property": ["HSE06 single point with band energies, with its SCF unconverged, 2 runs (18 atoms, 32 k-points, bands at 3 k-points, spin-polarised): 74 s to 3.9 min each on 16 vCPUs (Intel Xeon).", "PBEsol+U single point, with its SCF unconverged, 2 runs (18 atoms, 15 k-points, spin-polarised): 6.8 to 7.8 min each on 4 vCPUs (Intel Xeon).", "PBEsol+U single point, 2 runs (18 atoms, 15 k-points, spin-polarised): 22 s to 6.3 min each on 4 vCPUs (Intel Xeon).", "PBEsol+U search for the lowest filling of the orbitals (18 atoms, 15 k-points, spin-polarised, light settings): 61 s on 4 vCPUs (Intel Xeon).", "HSE06 single point with band energies (18 atoms, 32 k-points, bands at 3 k-points, spin-polarised): 5.0 min on 16 vCPUs (Intel Xeon).", "r²SCAN single point with independent-particle optics, 2 runs (18 atoms, 144 k-points, spin-polarised): 5.4 min (1 k-point for the optics, 72 empty bands) and 20 min (101 empty bands, k·p interpolation between the k-points) on 16 vCPUs (Intel Xeon).", "Together these used 11 vCPU-hours."]}}